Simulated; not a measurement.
{"series": "Wet etching by OH⁻, with 3 further water molecules: Ge(GeH₃)–GeH₃, with OH or F on the centre", "what_changes": "the number of F groups on the centre", "about": "These values are gathered from the members' own records, and the series may have further members that aren't given here. A pair of members is compared in the methods that have both. The methods disagree on it if two put it in opposite orders, each by more than any stated margin, and it's otherwise too close to tell if one is within that margin. Signs are counted likewise. A percentage is null where the mean size is within the margin. Agreement between methods doesn't show that they're right.", "quantities": [{"quantity": "the free-energy barrier at 25 °C, in kJ/mol, as the largest rise from the separate reactants, their complex or an intermediate", "methods_and_checks": ["Each cluster is a free molecule, whose name gives the bond that breaks after a dash, or as atoms 1 and 2 of its SMILES, and one step's rate isn't a film's etch rate. The functionals' values are def2-TZVPD single points by PySCF 2.15.1, in SMD water unless another continuum is named, on B3LYP-D4's structures, which a learned potential proposed, and with B3LYP-D4's vibrations. Any CCSD(T) is Psi4 1.11's DLPNO, with MP2's correction to the basis limit and ωB97M-V's solvation. The separate reactants are the cluster alone, and the etchant with its waters, each at 1 mol/L but for water, which is pure. Every method's barrier is along the path whose top is the lowest found by ωB97M-V, though it may start from a minimum beside that path, and every method's highest free energy is on that same path, which needn't be the lowest by the other methods. These calculations missed their check against measurements. ωB97M-V's barriers are 13 kJ/mol (17%) off on average for molecules in water, and order 49 of 53 clearly different pairs rightly, but its differences are about as far off as the measured ones are large. Against films' etch rates it's 27 kJ/mol (30%) off for Si, Ge and their compounds, and 44 (54%) too low for metals' oxides. It orders only 24 of 35 clear pairs of films rightly, and wrongly makes nitride faster than silica in dilute HF, and Ge slower than Si in H₂O₂.", "Water's own path also runs in such a bath, so a barrier above water's doesn't mean that this etchant slows the step."], "members": [{"member": "Ge(GeH₃)(OH)₂–GeH₃", "note": "Associative.", "ωB97M-V": 74.5, "PBE0-D3(BJ)": 72.3, "r²SCAN-D4": 56.6, "LC-ωPBE-D3(BJ)": 87.2, "ωB97M-V in C-PCM": 60.4}, {"member": "Ge(GeH₃)(OH)F–GeH₃", "note": "Associative.", "ωB97M-V": 80.0, "PBE0-D3(BJ)": 70.6, "r²SCAN-D4": 62.9, "LC-ωPBE-D3(BJ)": 85.1, "ωB97M-V in C-PCM": 67.0}, {"member": "Ge(GeH₃)F₂–GeH₃", "note": "Associative.", "ωB97M-V": 106.0, "PBE0-D3(BJ)": 96.5, "r²SCAN-D4": 94.8, "LC-ωPBE-D3(BJ)": 112.3, "ωB97M-V in C-PCM": 97.3}], "agreement": {"margin": 4.0, "all methods": {"on_each_member's_sign": {"agree": 3, "disagree": 0}, "on_each_pair's_order": {"agree": 2, "disagree": 0, "too_close_to_tell": 1}}, "PBE0-D3(BJ) against ωB97M-V": {"on_each_member's_sign": {"agree": 3, "disagree": 0}, "on_each_pair's_order": {"agree": 2, "disagree": 0, "too_close_to_tell": 1}, "mean_difference": -7.03, "mean_absolute_difference_as_percent_of_the_mean_size": 8.1, "mean_absolute_difference_in_changes_between_members_as_percent_of_their_mean_size": 23.2}, "r²SCAN-D4 against ωB97M-V": {"on_each_member's_sign": {"agree": 3, "disagree": 0}, "on_each_pair's_order": {"agree": 3, "disagree": 0}, "mean_difference": -15.4, "mean_absolute_difference_as_percent_of_the_mean_size": 17.7, "mean_absolute_difference_in_changes_between_members_as_percent_of_their_mean_size": 21.3}, "LC-ωPBE-D3(BJ) against ωB97M-V": {"on_each_member's_sign": {"agree": 3, "disagree": 0}, "on_each_pair's_order": {"agree": 2, "disagree": 0, "too_close_to_tell": 1}, "mean_difference": 8.03, "mean_absolute_difference_as_percent_of_the_mean_size": 9.3, "mean_absolute_difference_in_changes_between_members_as_percent_of_their_mean_size": 24.1}, "ωB97M-V in C-PCM against ωB97M-V": {"on_each_member's_sign": {"agree": 3, "disagree": 0}, "on_each_pair's_order": {"agree": 3, "disagree": 0}, "mean_difference": -11.9, "mean_absolute_difference_as_percent_of_the_mean_size": 13.7, "mean_absolute_difference_in_changes_between_members_as_percent_of_their_mean_size": 17.1}}}, {"quantity": "the path's highest free energy above the separate reactants at 25 °C, in kJ/mol", "methods_and_checks": ["Each cluster is a free molecule, whose name gives the bond that breaks after a dash, or as atoms 1 and 2 of its SMILES, and one step's rate isn't a film's etch rate. The functionals' values are def2-TZVPD single points by PySCF 2.15.1, in SMD water unless another continuum is named, on B3LYP-D4's structures, which a learned potential proposed, and with B3LYP-D4's vibrations. Any CCSD(T) is Psi4 1.11's DLPNO, with MP2's correction to the basis limit and ωB97M-V's solvation. The separate reactants are the cluster alone, and the etchant with its waters, each at 1 mol/L but for water, which is pure. Every method's barrier is along the path whose top is the lowest found by ωB97M-V, though it may start from a minimum beside that path, and every method's highest free energy is on that same path, which needn't be the lowest by the other methods. These calculations missed their check against measurements. ωB97M-V's barriers are 13 kJ/mol (17%) off on average for molecules in water, and order 49 of 53 clearly different pairs rightly, but its differences are about as far off as the measured ones are large. Against films' etch rates it's 27 kJ/mol (30%) off for Si, Ge and their compounds, and 44 (54%) too low for metals' oxides. It orders only 24 of 35 clear pairs of films rightly, and wrongly makes nitride faster than silica in dilute HF, and Ge slower than Si in H₂O₂.", "Water's own path also runs in such a bath, so a barrier above water's doesn't mean that this etchant slows the step."], "members": [{"member": "Ge(GeH₃)(OH)₂–GeH₃", "ωB97M-V": 74.5, "PBE0-D3(BJ)": 72.3, "r²SCAN-D4": 56.6, "LC-ωPBE-D3(BJ)": 87.2, "ωB97M-V in C-PCM": 60.4}, {"member": "Ge(GeH₃)(OH)F–GeH₃", "ωB97M-V": 67.0, "PBE0-D3(BJ)": 66.0, "r²SCAN-D4": 50.7, "LC-ωPBE-D3(BJ)": 77.5, "ωB97M-V in C-PCM": 49.1}, {"member": "Ge(GeH₃)F₂–GeH₃", "ωB97M-V": 64.1, "PBE0-D3(BJ)": 63.4, "r²SCAN-D4": 53.8, "LC-ωPBE-D3(BJ)": 74.4, "ωB97M-V in C-PCM": 49.1}], "agreement": {"margin": 4.0, "all methods": {"on_each_member's_sign": {"agree": 3, "disagree": 0}, "on_each_pair's_order": {"agree": 1, "disagree": 0, "too_close_to_tell": 2}}, "PBE0-D3(BJ) against ωB97M-V": {"on_each_member's_sign": {"agree": 3, "disagree": 0}, "on_each_pair's_order": {"agree": 2, "disagree": 0, "too_close_to_tell": 1}, "mean_difference": -1.3, "mean_absolute_difference_as_percent_of_the_mean_size": 1.9, "mean_absolute_difference_in_changes_between_members_as_percent_of_their_mean_size": 14.4}, "r²SCAN-D4 against ωB97M-V": {"on_each_member's_sign": {"agree": 3, "disagree": 0}, "on_each_pair's_order": {"agree": 1, "disagree": 0, "too_close_to_tell": 2}, "mean_difference": -14.8, "mean_absolute_difference_as_percent_of_the_mean_size": 21.6, "mean_absolute_difference_in_changes_between_members_as_percent_of_their_mean_size": 73.1}, "LC-ωPBE-D3(BJ) against ωB97M-V": {"on_each_member's_sign": {"agree": 3, "disagree": 0}, "on_each_pair's_order": {"agree": 2, "disagree": 0, "too_close_to_tell": 1}, "mean_difference": 11.2, "mean_absolute_difference_as_percent_of_the_mean_size": 16.3, "mean_absolute_difference_in_changes_between_members_as_percent_of_their_mean_size": 23.1}, "ωB97M-V in C-PCM against ωB97M-V": {"on_each_member's_sign": {"agree": 3, "disagree": 0}, "on_each_pair's_order": {"agree": 2, "disagree": 0, "too_close_to_tell": 1}, "mean_difference": -15.7, "mean_absolute_difference_as_percent_of_the_mean_size": 22.9, "mean_absolute_difference_in_changes_between_members_as_percent_of_their_mean_size": 36.5}}}]}